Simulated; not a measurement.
{"material": "Pa-3 CuS₂(110) on P6₃mc GaN(11-20)", "family": "metals on semiconductors and insulators", "design": {"substrate": "GaN", "film": "CuS2", "fit": 1}, "method": "One abrupt interface between two stoichiometric slabs in vacuum, at 0 K, with the film strained to the substrate. Indices are on the axes of each space group's standard setting. Each crystal was relaxed beforehand in r²SCAN+rVV10 in VASP. The learned potential PET-MAD ranked its faces and endings, and with D3 chose the arrangement, and but for magnetic metals and some other magnets set the film's thinning and inner displacements and each slab's far face, which DFT holds as they are. r²SCAN+rVV10 in our DFT code (PAW, 480 eV, dipole correction) relaxed up to 6 Å on each side of the interface, and the same atoms of each slab alone, for up to three pairs of endings. The values are those of the pair with the highest work of separation less the cost of its two cuts, which is the potential's less what the bare slabs gain in DFT. Band edges are those of the unstrained bulk crystals in HSE06, plus any spin–orbit shift from r²SCAN in VASP, lined up by the atoms' potentials in each slab's middle, and followed to the interface along any field there.", "check_against_measurements": {"summary": "The barriers were compared with published measurements on 249 pairs, whatever face was measured and with a pair's two barriers related by its measured gap, and were 0.45 eV off for electrons and 0.53 for holes (root mean square), with the largest misses on wide gaps. Their differences between two substrates under one metal beat predicting none, though for electrons only narrowly without the gaps of over 5 eV, but those between two metals on one substrate didn't: they were 0.44 eV off against 0.38, though 70% of those measured at 0.2 eV or more had the right sign. The works were compared with those of 62 pairs, mostly from liquid drops on ceramics or glass and then raised by 28% (the median by which the solid metals' calculated surface energies exceed their liquids' measured surface tensions), and were 0.76 J/m² too high on average, most of all on nitrides, SiC and diamond, and their differences were worse than predicting none (1.04 against 0.54 J/m²). The dipole is unchecked. Where two metals' barriers were calculated to differ by 0.65 eV or more, the measured difference was typically a third of that, so a ranking of metals is the calculation's, and may not hold in real contacts. The 25 electron barriers that were calculated at 0.6 eV or less, with 1.5 eV or more for holes, were 0.5 eV too low on average. About a fifth of the library was added after this comparison: most of its magnets, ordered alloys and semimetals, every crystal of over 24 atoms, and those with Pr, Nd or a noble gas. Eleven electron barriers with those metals, seven of them Cr's, were then 0.77 eV off, or 0.43 without Cr on BN, which was 2.2 eV too low. Three more were stopped unfinished.", "properties": {"electron barrier": {"bar": "missed, with an error in a change of substrate of 0.63 eV, against a bar of 0.40 and 1.31 for predicting no change", "least_change_taken_as_resolved": "0.65 eV"}, "hole barrier": {"bar": "missed, with an error in a change of substrate of 0.80 eV, against a bar of 0.40 and 1.71 for predicting no change", "least_change_taken_as_resolved": "0.8 eV"}}, "failed": {"a barrier's change between two metals on one substrate": "an error of 0.44 eV, against a bar of 0.40 and 0.38 for predicting no change", "work of separation": "an error in a change of 1.04 J/m², against a bar of 0.45 and 0.54 for predicting no change"}}, "known_limit": "Against measurements of liquid metals on crystals with a gap, this method's works of separation did worse than predicting no change. They are those of ideal, clean faces, and can be many times the measured ones, above all on diamond, SiC and nitrides.", "warnings": ["Nothing tests how far the two crystals would react in time, or whether this interface could be grown. Other faces, endings or oxygen contents can give very different values."], "substrate": {"formula": "GaN", "space_group": "P6_3mc", "lattice_lengths_A": [3.182, 3.182, 5.183], "face": "(11-20)", "cells_in_the_ending": 1, "outer_planes_before_relaxing": "Ga₂N₂, Ga₂N₂ at 1.6 Å", "on_the_relaxed_bare_face": "each element's outermost atom lies at a depth of 0.0 Å for N and 0.2 Å for Ga", "hse06_gap_eV": 3.2, "r2scan_rvv10_gap_without_spin_orbit_coupling_eV": 2.32, "spin_orbit_coupling_included": true, "bare_ionisation_energy_eV": 6.62, "bare_electron_affinity_eV": 3.42}, "film": {"formula": "CuS2", "space_group": "Pa-3", "lattice_lengths_A": [5.761, 5.761, 5.761], "face": "(110)", "cells_in_the_ending": 1, "outer_planes_before_relaxing": "S, Cu₂S₂ at 0.8 Å, S at 1.6 Å, S at 2.0 Å", "on_the_relaxed_bare_face": "each element's outermost atom lies at a depth of 0.0 Å for S and 1.2 Å for Cu", "note": "The lattice lengths are the unstrained crystal's, and the bare levels the strained film's.", "bare_work_function_eV": 5.33}, "fit": "2 cells of CuS₂(110) on 3 of GaN(11-20), with [001] along [1-100], in 85.7 Å² and 216 atoms; the film is strained by −4.3% and −4.6% in the plane and +5.1% along its normal", "values": {"electron_barrier_eV": 1.58, "hole_barrier_eV": 1.62, "work_of_separation_J_per_m2": 0.84, "shortest_distance_across_A": 1.75, "interface_dipole_eV": 0.33}, "standard_errors": {}, "definitions": {"electron_barrier_eV": "The substrate's conduction edge less the Fermi level.", "hole_barrier_eV": "The Fermi level less the substrate's valence edge.", "work_of_separation_J_per_m2": "The energy to part the interface into two relaxed slabs, with the film still strained.", "shortest_distance_across_A": "The shortest distance between an atom of the substrate and one of the film.", "interface_dipole_eV": "How far joining raises the film's levels against the substrate's, from where a common vacuum level puts them."}, "search": ["the learned potential PET-MAD, with D3's dispersion, relaxed 32 placings, and has a work of separation of 0.90 J/m² for this one", "GaN ends, before relaxing and in one cell of its face, in Ga₂N₂, Ga₂N₂ at 1.6 Å", "CuS₂ ends, before relaxing and in one cell of its face, in S, Cu₂S₂ at 0.8 Å, S at 1.6 Å, S at 2.0 Å"], "other_endings": [], "bonding": "shortest distance across 1.75 Å (S–N, the film's atom first); contacts within 1.17 times their covalent radii and 0.7 Å of both atoms' shortest: S–N 1.2 per nm² at 1.75 Å, Cu–N 2.3 per nm² at 2.02–2.21 Å, S–Ga 4.7 per nm² at 2.33–2.61 Å, Cu–Ga 2.3 per nm² at 2.80–2.84 Å", "structure": {"cell_A": [[0.0, 5.512, 0.0], [-15.548, 0.0, 0.0], [0.0, 0.0, 44.8]], "symbols": "Ga Ga N N Ga Ga N N Ga Ga N N Ga Ga N N Ga Ga N N Ga Ga N N Ga Ga N N Ga Ga N N Ga Ga N N Ga Ga N N Ga Ga N N Ga Ga N N Ga Ga N N Ga Ga N N Ga Ga N N Ga Ga N N Ga Ga N N Ga Ga N N Ga Ga N N Ga Ga N N Ga Ga N N Ga Ga N N Ga Ga N N Ga Ga N N Ga Ga N N Ga Ga N N Ga Ga N N Ga Ga N N Ga Ga N N Ga Ga N N Ga Ga N N Ga Ga N N Ga Ga N N Ga Ga N N Ga Ga N N Ga Ga N N S Cu Cu S S S S Cu Cu S S S S Cu Cu S S S S Cu Cu S S S S Cu Cu S S S S Cu Cu S S S S Cu Cu S S S S Cu Cu S S S S Cu Cu S S S S Cu Cu S S S S Cu Cu S S S S Cu Cu S S S", "substrate_atoms": 144, "positions_from_the_learned_potential_A": [[-5.31, 0.73, 6.95], [-7.9, 4.78, 6.95], [-7.12, 0.93, 6.72], [-9.71, 4.57, 6.73], [-5.18, 3.65, 8.27], [-7.77, 1.86, 8.27], [-7.13, 3.68, 8.31], [-9.72, 1.84, 8.31], [-5.19, 0.91, 9.93], [-7.78, 4.6, 9.93], [-7.14, 0.93, 9.9], [-9.73, 4.58, 9.9], [-5.18, 3.67, 11.5], [-7.77, 1.84, 11.5], [-7.14, 3.67, 11.5], [-9.73, 1.84, 11.5], [-5.18, 0.92, 13.09], [-7.77, 4.59, 13.09], [-7.14, 0.92, 13.09], [-9.73, 4.59, 13.09], [-5.18, 3.67, 14.68], [-7.77, 1.84, 14.68], [-7.14, 3.67, 14.68], [-9.73, 1.84, 14.68], [-5.18, 0.92, 16.27], [-7.77, 4.59, 16.27], [-7.14, 0.92, 16.27], [-9.73, 4.59, 16.27], [-5.18, 3.67, 17.86], [-7.77, 1.84, 17.86], [-7.14, 3.67, 17.86], [-9.73, 1.84, 17.86], [-5.18, 0.93, 19.44], [-7.77, 4.6, 19.46], [-7.13, 0.92, 19.44], [-9.72, 4.6, 19.44], [-5.19, 3.7, 21.04], [-7.78, 1.86, 21.02], [-7.15, 3.69, 21.07], [-9.73, 1.85, 20.99], [-5.21, 0.98, 22.63], [-7.76, 4.63, 22.71], [-7.14, 0.94, 22.6], [-9.71, 4.63, 22.6], [-5.26, 3.73, 24.16], [-7.78, 1.95, 24.1], [-7.15, 3.76, 24.33], [-9.65, 1.89, 24.1], [-0.13, 0.73, 6.95], [-2.72, 4.78, 6.95], [-1.93, 0.93, 6.72], [-4.52, 4.57, 6.73], [-0.0, 3.65, 8.27], [-2.59, 1.86, 8.27], [-1.95, 3.68, 8.31], [-4.54, 1.84, 8.31], [-0.01, 0.91, 9.93], [-2.6, 4.6, 9.93], [-1.96, 0.93, 9.9], [-4.55, 4.58, 9.9], [-0.0, 3.67, 11.5], [-2.59, 1.84, 11.5], [-1.95, 3.67, 11.5], [-4.54, 1.84, 11.5], [-0.0, 0.92, 13.09], [-2.59, 4.59, 13.09], [-1.95, 0.92, 13.09], [-4.54, 4.59, 13.09], [-0.0, 3.67, 14.68], [-2.59, 1.84, 14.68], [-1.95, 3.67, 14.68], [-4.54, 1.84, 14.68], [-0.0, 0.92, 16.27], [-2.59, 4.59, 16.27], [-1.95, 0.92, 16.27], [-4.54, 4.59, 16.27], [-0.0, 3.67, 17.86], [-2.59, 1.84, 17.86], [-1.95, 3.67, 17.86], [-4.54, 1.84, 17.86], [-0.0, 0.92, 19.45], [-2.6, 4.59, 19.44], [-1.94, 0.91, 19.44], [-4.55, 4.6, 19.44], [-0.01, 3.67, 21.04], [-2.6, 1.82, 21.02], [-1.96, 3.66, 21.02], [-4.54, 1.86, 21.01], [-0.03, 0.89, 22.65], [-2.63, 4.54, 22.64], [-1.96, 0.84, 22.62], [-4.57, 4.67, 22.61], [-0.11, 3.69, 24.13], [-2.79, 1.87, 24.02], [-1.94, 3.5, 24.09], [-4.62, 1.98, 24.12], [-10.49, 0.73, 6.95], [-13.08, 4.78, 6.95], [-12.3, 0.93, 6.72], [-14.89, 4.57, 6.73], [-10.37, 3.65, 8.27], [-12.96, 1.86, 8.27], [-12.32, 3.68, 8.31], [-14.91, 1.84, 8.31], [-10.37, 0.91, 9.93], [-12.96, 4.6, 9.93], [-12.33, 0.93, 9.9], [-14.92, 4.58, 9.9], [-10.37, 3.67, 11.5], [-12.96, 1.84, 11.5], [-12.32, 3.67, 11.5], [-14.91, 1.84, 11.5], [-10.37, 0.92, 13.09], [-12.96, 4.59, 13.09], [-12.32, 0.92, 13.09], [-14.91, 4.59, 13.09], [-10.37, 3.67, 14.68], [-12.96, 1.84, 14.68], [-12.32, 3.67, 14.68], [-14.91, 1.84, 14.68], [-10.37, 0.92, 16.27], [-12.96, 4.59, 16.27], [-12.32, 0.92, 16.27], [-14.91, 4.59, 16.27], [-10.37, 3.67, 17.86], [-12.96, 1.84, 17.86], [-12.32, 3.67, 17.86], [-14.91, 1.84, 17.86], [-10.37, 0.92, 19.43], [-12.95, 4.58, 19.45], [-12.32, 0.9, 19.43], [-14.91, 4.59, 19.46], [-10.35, 3.68, 21.0], [-12.95, 1.81, 21.0], [-12.31, 3.64, 21.04], [-14.91, 1.83, 21.08], [-10.32, 0.94, 22.61], [-12.94, 4.54, 22.65], [-12.28, 0.84, 22.54], [-14.88, 4.6, 22.65], [-10.39, 3.54, 23.98], [-12.83, 1.76, 24.09], [-12.26, 3.56, 24.21], [-14.78, 1.91, 24.24], [-13.69, 2.72, 38.08], [-9.75, 0.74, 36.77], [-13.6, 0.82, 36.89], [-8.93, 2.83, 37.16], [-10.46, 4.13, 37.23], [-13.66, 4.06, 36.54], [-11.69, 1.38, 35.81], [-7.75, 3.47, 35.09], [-11.7, 3.58, 35.12], [-8.55, 0.12, 34.97], [-14.71, 1.32, 34.93], [-11.68, 0.16, 34.18], [-9.73, 2.92, 33.78], [-13.6, 0.74, 32.89], [-9.73, 0.75, 32.92], [-12.78, 2.93, 32.9], [-14.44, 4.05, 32.92], [-9.73, 4.08, 32.12], [-7.77, 1.32, 31.62], [-11.66, 3.54, 30.79], [-7.81, 3.49, 30.77], [-12.46, 0.21, 30.84], [-10.81, 1.36, 30.77], [-7.79, 0.16, 29.96], [-13.62, 3.01, 29.55], [-9.76, 0.81, 28.62], [-13.46, 0.88, 28.81], [-8.98, 2.98, 28.57], [-10.6, 4.16, 28.72], [-13.74, 4.3, 27.92], [-11.84, 1.69, 27.26], [-7.74, 3.59, 26.42], [-12.49, 3.78, 26.19], [-8.75, 0.08, 26.61], [-15.01, 1.5, 25.92], [-11.84, 0.39, 25.71], [-5.92, 2.72, 38.08], [-1.98, 0.74, 36.77], [-5.83, 0.82, 36.89], [-1.15, 2.83, 37.16], [-2.69, 4.13, 37.23], [-5.88, 4.06, 36.54], [-3.91, 1.38, 35.81], [-15.53, 3.47, 35.09], [-3.92, 3.58, 35.12], [-0.77, 0.12, 34.97], [-6.94, 1.32, 34.93], [-3.91, 0.16, 34.18], [-1.95, 2.92, 33.78], [-5.82, 0.74, 32.89], [-1.96, 0.75, 32.92], [-5.0, 2.93, 32.9], [-6.66, 4.05, 32.92], [-1.96, 4.08, 32.12], [-15.55, 1.32, 31.62], [-3.92, 3.46, 30.8], [-0.02, 3.51, 30.82], [-4.73, 0.12, 30.86], [-3.1, 1.29, 30.86], [-0.03, 0.18, 29.95], [-5.91, 2.83, 29.49], [-2.08, 0.69, 28.79], [-5.74, 0.64, 28.74], [-1.16, 2.81, 28.73], [-2.78, 4.01, 28.77], [-5.91, 4.03, 27.86], [-3.91, 1.1, 27.28], [-0.05, 3.51, 26.88], [-3.95, 3.3, 26.91], [-0.77, 5.41, 25.81], [-7.15, 1.29, 26.25], [-3.73, 5.18, 25.73]], "relaxed_positions_A": [[-5.31, 0.73, 6.95], [-7.9, 4.78, 6.95], [-7.12, 0.93, 6.72], [-9.71, 4.57, 6.73], [-5.18, 3.65, 8.27], [-7.77, 1.86, 8.27], [-7.13, 3.68, 8.31], [-9.72, 1.84, 8.31], [-5.19, 0.91, 9.93], [-7.78, 4.6, 9.93], [-7.14, 0.93, 9.9], [-9.73, 4.58, 9.9], [-5.18, 3.67, 11.5], [-7.77, 1.84, 11.5], [-7.14, 3.67, 11.5], [-9.73, 1.84, 11.5], [-5.18, 0.92, 13.09], [-7.77, 4.59, 13.09], [-7.14, 0.92, 13.09], [-9.73, 4.59, 13.09], [-5.18, 3.67, 14.68], [-7.77, 1.84, 14.68], [-7.14, 3.67, 14.68], [-9.73, 1.84, 14.68], [-5.18, 0.92, 16.27], [-7.77, 4.59, 16.27], [-7.14, 0.92, 16.27], [-9.73, 4.59, 16.27], [-5.18, 3.67, 17.86], [-7.77, 1.84, 17.86], [-7.14, 3.67, 17.86], [-9.73, 1.84, 17.86], [-5.18, 0.93, 19.45], [-7.76, 4.6, 19.46], [-7.13, 0.92, 19.44], [-9.72, 4.6, 19.44], [-5.19, 3.7, 21.04], [-7.77, 1.85, 21.02], [-7.14, 3.69, 21.07], [-9.72, 1.85, 20.99], [-5.2, 0.98, 22.63], [-7.75, 4.62, 22.71], [-7.13, 0.93, 22.6], [-9.7, 4.63, 22.6], [-5.26, 3.74, 24.18], [-7.77, 1.94, 24.11], [-7.15, 3.74, 24.33], [-9.64, 1.88, 24.1], [-0.13, 0.73, 6.95], [-2.72, 4.78, 6.95], [-1.93, 0.93, 6.72], [-4.52, 4.57, 6.73], [-0.0, 3.65, 8.27], [-2.59, 1.86, 8.27], [-1.95, 3.68, 8.31], [-4.54, 1.84, 8.31], [-0.01, 0.91, 9.93], [-2.6, 4.6, 9.93], [-1.96, 0.93, 9.9], [-4.55, 4.58, 9.9], [-0.0, 3.67, 11.5], [-2.59, 1.84, 11.5], [-1.95, 3.67, 11.5], [-4.54, 1.84, 11.5], [-0.0, 0.92, 13.09], [-2.59, 4.59, 13.09], [-1.95, 0.92, 13.09], [-4.54, 4.59, 13.09], [-0.0, 3.67, 14.68], [-2.59, 1.84, 14.68], [-1.95, 3.67, 14.68], [-4.54, 1.84, 14.68], [-0.0, 0.92, 16.27], [-2.59, 4.59, 16.27], [-1.95, 0.92, 16.27], [-4.54, 4.59, 16.27], [-0.0, 3.67, 17.86], [-2.59, 1.84, 17.86], [-1.95, 3.67, 17.86], [-4.54, 1.84, 17.86], [0.0, 0.92, 19.46], [-2.6, 4.59, 19.45], [-1.94, 0.91, 19.44], [-4.55, 4.6, 19.44], [-0.02, 3.67, 21.04], [-2.6, 1.82, 21.02], [-1.95, 3.66, 21.02], [-4.54, 1.86, 21.01], [-0.03, 0.9, 22.66], [-2.63, 4.54, 22.64], [-1.95, 0.85, 22.62], [-4.56, 4.67, 22.61], [-0.11, 3.69, 24.12], [-2.78, 1.88, 24.02], [-1.93, 3.51, 24.09], [-4.61, 1.99, 24.12], [-10.49, 0.73, 6.95], [-13.08, 4.78, 6.95], [-12.3, 0.93, 6.72], [-14.89, 4.57, 6.73], [-10.37, 3.65, 8.27], [-12.96, 1.86, 8.27], [-12.32, 3.68, 8.31], [-14.91, 1.84, 8.31], [-10.37, 0.91, 9.93], [-12.96, 4.6, 9.93], [-12.33, 0.93, 9.9], [-14.92, 4.58, 9.9], [-10.37, 3.67, 11.5], [-12.96, 1.84, 11.5], [-12.32, 3.67, 11.5], [-14.91, 1.84, 11.5], [-10.37, 0.92, 13.09], [-12.96, 4.59, 13.09], [-12.32, 0.92, 13.09], [-14.91, 4.59, 13.09], [-10.37, 3.67, 14.68], [-12.96, 1.84, 14.68], [-12.32, 3.67, 14.68], [-14.91, 1.84, 14.68], [-10.37, 0.92, 16.27], [-12.96, 4.59, 16.27], [-12.32, 0.92, 16.27], [-14.91, 4.59, 16.27], [-10.37, 3.67, 17.86], [-12.96, 1.84, 17.86], [-12.32, 3.67, 17.86], [-14.91, 1.84, 17.86], [-10.37, 0.92, 19.43], [-12.95, 4.58, 19.45], [-12.32, 0.9, 19.43], [-14.9, 4.59, 19.46], [-10.35, 3.67, 21.0], [-12.95, 1.82, 21.01], [-12.31, 3.65, 21.04], [-14.91, 1.84, 21.09], [-10.31, 0.93, 22.61], [-12.93, 4.54, 22.65], [-12.28, 0.84, 22.54], [-14.87, 4.61, 22.64], [-10.38, 3.54, 23.99], [-12.82, 1.76, 24.09], [-12.25, 3.56, 24.2], [-14.78, 1.91, 24.24], [-13.7, 2.72, 38.12], [-9.76, 0.74, 36.82], [-13.61, 0.82, 36.93], [-8.94, 2.83, 37.21], [-10.47, 4.13, 37.28], [-13.67, 4.06, 36.59], [-11.7, 1.38, 35.86], [-7.76, 3.47, 35.14], [-11.71, 3.58, 35.17], [-8.56, 0.12, 35.02], [-14.72, 1.32, 34.98], [-11.69, 0.16, 34.23], [-9.74, 2.92, 33.83], [-13.61, 0.73, 32.93], [-9.75, 0.75, 32.96], [-12.79, 2.93, 32.95], [-14.45, 4.05, 32.97], [-9.74, 4.07, 32.17], [-7.78, 1.32, 31.67], [-11.64, 3.54, 30.82], [-7.81, 3.47, 30.82], [-12.46, 0.21, 30.88], [-10.81, 1.35, 30.8], [-7.78, 0.14, 30.01], [-13.62, 3.03, 29.58], [-9.75, 0.77, 28.64], [-13.57, 0.89, 28.87], [-8.98, 2.94, 28.54], [-10.59, 4.14, 28.74], [-13.72, 4.32, 27.96], [-11.91, 1.72, 27.28], [-7.76, 3.54, 26.45], [-12.51, 3.77, 26.19], [-8.76, 0.04, 26.63], [-15.03, 1.51, 25.93], [-11.89, 0.41, 25.74], [-5.93, 2.72, 38.12], [-1.99, 0.74, 36.82], [-5.84, 0.82, 36.93], [-1.17, 2.83, 37.21], [-2.7, 4.13, 37.28], [-5.89, 4.06, 36.59], [-3.92, 1.38, 35.86], [-15.54, 3.47, 35.14], [-3.93, 3.58, 35.17], [-0.78, 0.12, 35.02], [-6.95, 1.32, 34.98], [-3.92, 0.16, 34.23], [-1.97, 2.92, 33.83], [-5.83, 0.73, 32.93], [-1.97, 0.75, 32.96], [-5.01, 2.93, 32.95], [-6.67, 4.05, 32.97], [-1.97, 4.07, 32.17], [-15.56, 1.32, 31.67], [-3.93, 3.47, 30.86], [-0.02, 3.5, 30.87], [-4.76, 0.13, 30.91], [-3.12, 1.3, 30.91], [-0.06, 0.18, 29.99], [-5.91, 2.83, 29.53], [-2.11, 0.7, 28.85], [-5.79, 0.65, 28.76], [-1.16, 2.82, 28.77], [-2.78, 4.01, 28.84], [-5.89, 4.03, 27.89], [-3.92, 1.1, 27.32], [-0.04, 3.52, 26.91], [-3.92, 3.29, 26.93], [-0.76, 5.4, 25.81], [-7.15, 1.24, 26.26], [-3.74, 5.15, 25.76]], "largest_force_eV_per_A": 0.024}, "run_times": ["structure search with the learned potential PET-MAD and D3 (216 atoms): 623 s on 16 vCPUs (AMD EPYC).", "r²SCAN+rVV10 potentials and edges of a bulk crystal in our DFT code (4 atoms): 6 s on 16 vCPUs (Intel Xeon).", "HSE06 band edges of a bulk crystal in our DFT code (4 atoms): 9 s on 16 vCPUs (Intel Xeon).", "r²SCAN+rVV10 relaxation of a slab in our DFT code, 3 runs (72 to 216 atoms): 198 to 1,365 s each on 16 vCPUs (Intel Xeon).", "r²SCAN+rVV10 single point of a slab in our DFT code, 3 runs (72 to 216 atoms): 110 to 904 s each on 16 vCPUs (Intel Xeon)."]}